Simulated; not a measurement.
{"material": "R-3m RbNdSe₂(10-14) on I-42d CuGaTe₂(110)", "family": "junctions of semiconductors and insulators", "design": {"substrate": "CuGaTe2", "film": "RbNdSe2", "fit": 1}, "method": "One abrupt interface between two stoichiometric slabs in vacuum, at 0 K, with the film strained to the substrate. Indices are on the axes of each space group's standard setting. Each crystal was relaxed beforehand in r²SCAN+rVV10 in VASP. The learned potential PET-MAD ranked its faces and endings, and with D3 chose the arrangement, and but for magnetic metals and some other magnets set the film's thinning and inner displacements and each slab's far face, which DFT holds as they are. r²SCAN+rVV10 in our DFT code (PAW, 480 eV, dipole correction) relaxed up to 6 Å on each side of the interface, and the same atoms of each slab alone, for up to three pairs of endings. The values are those of the pair with the highest work of separation less the cost of its two cuts, which is the potential's less what the bare slabs gain in DFT. Band edges are those of the unstrained bulk crystals in HSE06, plus any spin–orbit shift from r²SCAN in VASP, lined up by the atoms' potentials in each slab's middle, and followed to the interface along any field there.", "check_against_measurements": {"summary": "The valence offsets were compared with published measurements on 103 pairs, whatever face was measured, and the conduction offsets on 40, many of them derived from measured gaps. They were 0.91 and 0.93 eV off (root mean square). Half of the valence offsets were within 0.38 eV, but 19 missed by over 1 eV, and the worst by 3.9 eV. Sorted afterwards, those with a face that is said to be made neutral by a partly filled plane, or with a warning of a field, did no better than predicting no change, and those with a gap of over 6 eV were about 1.2 eV off. The work and the dipole are unchecked. About a fifth of the library was added after this comparison: most of its magnets, ordered alloys and semimetals, every crystal of over 24 atoms, and those with Pr, Nd or a noble gas.", "properties": {"valence offset": {"bar": "missed, with a mean error in a change of 0.92 eV, against a bar of 0.35 and 1.76 for predicting no change", "least_change_taken_as_resolved": "0.95 eV"}, "conduction offset": {"bar": "missed, with a mean error in a change of 0.70 eV, against a bar of 0.35 and 1.42 for predicting no change", "least_change_taken_as_resolved": "0.95 eV"}}}, "known_limit": "Our DFT code often warns that a k-mesh, which is shifted off Γ, lacks the crystal's symmetry. For 107 bulk crystals with that warning, the HSE06 gaps were within 0.1 eV of VASP's. Its effect on the slabs is untested.", "warnings": ["The 4f electrons of Nd are held in the core, as for a trivalent atom, by pslibrary's PAW files with an added f projector that was set by agreement with VASP.", "In real RbNdSe₂, 4f levels can lie inside this gap, which may then be narrower, and neither code has them.", "Nothing tests how far the two crystals would react in time, or whether this interface could be grown. Other faces, endings or oxygen contents can give very different values."], "caution": "Some of these results are doubtful; see the notes after them.", "substrate": {"formula": "CuGaTe2", "space_group": "I-42d", "lattice_lengths_A": [6.003, 6.003, 11.971], "face": "(110)", "cells_in_the_ending": 1, "outer_planes_before_relaxing": "CuGaTe₂, CuGaTe₂ at 2.2 Å", "on_the_relaxed_bare_face": "each element's outermost atom lies at a depth of 0.0 Å for Te, 0.9 Å for Ga and 0.9 Å for Cu", "hse06_gap_eV": 1.2, "r2scan_rvv10_gap_without_spin_orbit_coupling_eV": 0.78, "spin_orbit_coupling_included": true, "bare_ionisation_energy_eV": 4.98, "bare_electron_affinity_eV": 3.78}, "film": {"formula": "RbNdSe2", "space_group": "R-3m", "lattice_lengths_A": [4.344, 4.344, 23.773], "face": "(10-14)", "cells_in_the_ending": 1, "outer_planes_before_relaxing": "RbNdSe, Se at 0.4 Å", "on_the_relaxed_bare_face": "each element's outermost atom lies at a depth of 0.0 Å for Rb, 0.1 Å for Se and 0.6 Å for Nd", "note": "The lattice lengths are the unstrained crystal's, and the bare levels the strained film's.", "hse06_gap_eV": 2.51, "r2scan_rvv10_gap_without_spin_orbit_coupling_eV": 2.18, "spin_orbit_coupling_included": true, "bare_ionisation_energy_eV": 4.73, "bare_electron_affinity_eV": 2.22}, "fit": "4 cells of RbNdSe₂(10-14) on 3 of CuGaTe₂(110), with [1-210] along [1-10], in 152.4 Å² and 228 atoms; the film is strained by −2.3% and −4.3% in the plane and +1.7% along its normal", "values": {"valence_offset_eV": -0.97, "conduction_offset_eV": 0.34, "work_of_separation_J_per_m2": 0.47, "shortest_distance_across_A": 2.3, "interface_dipole_eV": -1.21, "alignment": "straddling (type I), with the lower conduction edge in CuGaTe₂ and the higher valence edge in CuGaTe₂"}, "standard_errors": {}, "definitions": {"valence_offset_eV": "The film's valence edge less the substrate's.", "conduction_offset_eV": "The film's conduction edge less the substrate's.", "work_of_separation_J_per_m2": "The energy to part the interface into two relaxed slabs, with the film still strained.", "shortest_distance_across_A": "The shortest distance between an atom of the substrate and one of the film.", "interface_dipole_eV": "How far joining raises the film's levels against the substrate's, from where a common vacuum level puts them."}, "search": ["the learned potential PET-MAD, with D3's dispersion, relaxed 32 placings, and has a work of separation of 0.50 J/m² for this one", "CuGaTe₂ ends, before relaxing and in one cell of its face, in CuGaTe₂, CuGaTe₂ at 2.2 Å", "RbNdSe₂ ends, before relaxing and in one cell of its face, in RbNdSe, Se at 0.4 Å", "the potential has no spin, and was given La in place of Nd"], "other_endings": [], "bonding": "shortest distance across 2.30 Å (Se–Cu, the film's atom first); contacts within 1.17 times their covalent radii and 0.7 Å of both atoms' shortest: Se–Cu 1.3 per nm² at 2.30–2.45 Å, Se–Ga 1.3 per nm² at 2.46–2.49 Å, Nd–Te 2.6 per nm² at 3.22–3.40 Å, Rb–Te 2.6 per nm² at 3.36–3.69 Å", "structure": {"cell_A": [[4.911, 6.925, 0.0], [-17.103, 6.925, 0.0], [0.0, 0.0, 56.0]], "symbols": "Te Cu Ga Te Te Cu Ga Te Te Cu Ga Te Te Cu Ga Te Te Cu Ga Te Te Cu Ga Te Te Cu Ga Te Te Cu Ga Te Te Cu Ga Te Te Cu Ga Te Te Cu Ga Te Te Cu Ga Te Te Cu Ga Te Te Cu Ga Te Te Cu Ga Te Te Cu Ga Te Te Cu Ga Te Te Cu Ga Te Te Cu Ga Te Te Cu Ga Te Te Cu Ga Te Te Cu Ga Te Te Cu Ga Te Te Cu Ga Te Te Cu Ga Te Te Cu Ga Te Te Cu Ga Te Te Cu Ga Te Te Cu Ga Te Te Cu Ga Te Te Cu Ga Te Te Cu Ga Te Te Cu Ga Te Se Rb Nd Se Se Rb Nd Se Se Rb Nd Se Se Rb Nd Se Se Rb Nd Se Se Rb Nd Se Se Rb Nd Se Se Rb Nd Se Se Rb Nd Se Se Rb Nd Se Se Rb Nd Se Se Rb Nd Se Se Rb Nd Se Se Rb Nd Se Se Rb Nd Se Se Rb Nd Se Se Rb Nd Se Se Rb Nd Se Se Rb Nd Se Se Rb Nd Se Se Rb Nd Se Se Rb Nd Se Se Rb Nd Se Se Rb Nd Se", "substrate_atoms": 132, "positions_from_the_learned_potential_A": [[-9.85, 9.63, 7.58], [-7.66, 10.75, 8.27], [-10.25, 7.13, 8.25], [-12.34, 6.11, 7.3], [-6.1, 9.44, 9.75], [-13.25, 6.84, 9.6], [-8.58, 3.53, 9.78], [-10.87, 13.07, 9.84], [-12.19, 6.08, 11.83], [-9.77, 6.94, 11.89], [-7.31, 10.37, 11.89], [-9.8, 9.5, 11.94], [-11.0, 12.94, 13.97], [-10.98, 10.39, 14.02], [-6.1, 6.92, 14.02], [-6.06, 9.56, 14.07], [-9.73, 9.56, 16.09], [-7.31, 10.39, 16.14], [-9.77, 6.92, 16.14], [-12.24, 6.02, 16.19], [-6.12, 9.48, 18.21], [-6.1, 6.92, 18.26], [-10.98, 10.39, 18.26], [-10.94, 13.02, 18.31], [-12.19, 6.1, 20.34], [-9.77, 6.92, 20.39], [-7.31, 10.39, 20.39], [-9.79, 9.48, 20.43], [-11.0, 12.94, 22.46], [-10.98, 10.39, 22.51], [-6.1, 6.92, 22.51], [-6.06, 9.56, 22.56], [-9.76, 9.58, 24.54], [-7.39, 10.46, 24.51], [-9.81, 6.97, 24.54], [-12.26, 6.05, 24.65], [-6.1, 9.46, 26.45], [-13.4, 6.86, 26.78], [-11.05, 10.4, 26.68], [-10.92, 13.01, 26.85], [-12.24, 6.15, 28.94], [-10.05, 7.08, 28.27], [-7.53, 10.7, 28.18], [-9.74, 9.51, 28.78], [-0.09, 2.7, 7.58], [2.1, 3.82, 8.27], [-0.48, 0.21, 8.25], [2.34, 6.11, 7.3], [-13.44, 9.44, 9.75], [1.43, 6.84, 9.6], [-11.01, 10.45, 9.78], [-1.1, 6.15, 9.84], [2.49, 6.08, 11.83], [-0.0, 0.01, 11.89], [-14.65, 10.37, 11.89], [-0.03, 2.58, 11.94], [-1.23, 6.02, 13.97], [-1.21, 3.46, 14.02], [-13.43, 6.92, 14.02], [-13.4, 9.56, 14.07], [0.04, 2.64, 16.09], [2.46, 3.46, 16.14], [0.0, 0.0, 16.14], [2.43, 6.02, 16.19], [-13.46, 9.48, 18.21], [-13.43, 6.92, 18.26], [-1.21, 3.46, 18.26], [-1.18, 6.1, 18.31], [2.49, 6.1, 20.34], [0.0, 0.0, 20.39], [2.46, 3.46, 20.39], [-0.02, 2.56, 20.43], [-1.23, 6.02, 22.46], [-1.21, 3.46, 22.51], [-13.43, 6.92, 22.51], [-13.4, 9.56, 22.56], [-0.01, 2.65, 24.63], [2.42, 3.51, 24.63], [4.9, 6.92, 24.68], [2.38, 6.08, 24.76], [-13.45, 9.42, 26.64], [1.23, 6.94, 26.94], [-1.24, 3.46, 26.85], [-1.21, 6.1, 27.01], [2.68, 6.01, 28.88], [-11.93, 13.63, 29.22], [-14.42, 10.33, 28.91], [0.2, 2.41, 28.87], [-2.51, 9.63, 7.58], [-5.24, 3.82, 8.27], [-2.91, 7.13, 8.25], [-5.0, 6.11, 7.3], [-3.68, 2.52, 9.75], [-5.91, 6.84, 9.6], [-1.24, 3.53, 9.78], [-8.44, 6.15, 9.84], [-4.85, 6.08, 11.83], [-2.43, 6.94, 11.89], [-4.88, 3.44, 11.89], [-2.46, 9.5, 11.94], [-8.57, 6.02, 13.97], [-3.64, 10.39, 14.02], [1.24, 6.92, 14.02], [-3.63, 2.64, 14.07], [-2.39, 9.56, 16.09], [-4.88, 3.46, 16.14], [-2.43, 6.92, 16.14], [-4.9, 6.02, 16.19], [-3.69, 2.56, 18.21], [1.24, 6.92, 18.26], [-3.64, 10.39, 18.26], [-8.52, 6.1, 18.31], [-4.85, 6.1, 20.34], [-2.43, 6.92, 20.39], [-4.88, 3.46, 20.39], [-2.45, 9.48, 20.43], [-8.57, 6.02, 22.46], [-3.64, 10.39, 22.51], [1.24, 6.92, 22.51], [-3.63, 2.64, 22.56], [-2.28, 9.5, 24.52], [-4.74, 3.35, 24.82], [-2.33, 6.86, 24.73], [-4.8, 5.93, 24.61], [-3.77, 2.62, 27.15], [-6.09, 6.94, 26.48], [-8.6, 3.51, 26.48], [-8.48, 6.1, 26.6], [-5.33, 6.49, 28.83], [-3.49, 7.67, 29.99], [-5.35, 3.96, 29.17], [-2.79, 9.78, 28.83], [-1.0, 3.36, 48.7], [-11.61, 8.29, 48.66], [1.78, 4.0, 48.26], [-14.87, 7.99, 48.2], [1.85, 3.94, 45.34], [-1.4, 3.64, 45.21], [-14.8, 7.94, 45.2], [-11.94, 8.51, 44.96], [-14.84, 7.99, 42.15], [1.48, 4.19, 41.9], [-11.96, 8.52, 41.9], [-1.76, 3.85, 41.65], [-12.04, 8.61, 38.92], [-15.28, 8.27, 38.67], [-1.84, 3.94, 38.67], [1.04, 4.47, 38.42], [-1.9, 3.97, 35.72], [-12.53, 8.92, 35.59], [0.93, 4.57, 35.36], [-15.7, 8.56, 34.97], [0.69, 4.73, 32.45], [0.11, 7.59, 30.79], [3.52, 5.39, 31.94], [-13.31, 9.43, 30.9], [-10.78, 5.09, 48.7], [-4.28, 3.09, 48.66], [-8.0, 5.73, 48.26], [-2.63, 9.72, 48.2], [-7.93, 5.67, 45.34], [-11.18, 5.38, 45.21], [-2.57, 9.67, 45.2], [-4.62, 3.32, 44.96], [-2.61, 9.72, 42.15], [-8.3, 5.92, 41.9], [-4.64, 3.32, 41.9], [-11.54, 5.58, 41.65], [-4.72, 3.41, 38.92], [-3.05, 10.0, 38.67], [-11.62, 5.67, 38.67], [-8.74, 6.2, 38.42], [-11.71, 5.73, 35.63], [-5.03, 3.6, 35.04], [-8.81, 6.27, 35.34], [-3.46, 10.3, 35.1], [-8.87, 6.32, 32.33], [-9.9, 9.62, 32.2], [-5.95, 6.87, 32.06], [-5.41, 3.84, 31.65], [1.46, 6.82, 48.7], [-9.15, 11.75, 48.66], [-0.68, 0.53, 48.26], [-12.41, 11.46, 48.2], [-0.61, 0.48, 45.34], [1.05, 7.11, 45.21], [-12.34, 11.4, 45.2], [-9.48, 11.98, 44.96], [-12.38, 11.45, 42.15], [-0.98, 0.73, 41.9], [-9.51, 11.98, 41.9], [0.69, 7.32, 41.65], [-9.59, 12.07, 38.92], [-12.83, 11.73, 38.67], [0.61, 7.4, 38.67], [-1.42, 1.01, 38.42], [0.55, 7.44, 35.72], [-10.07, 12.36, 35.4], [-1.52, 1.1, 35.37], [-13.26, 12.02, 34.95], [-1.84, 1.33, 32.44], [-2.2, 4.36, 30.88], [1.02, 1.85, 32.0], [-10.76, 12.87, 31.26], [-8.32, 8.56, 48.7], [-1.83, 6.55, 48.66], [-5.55, 9.19, 48.26], [-5.09, 6.26, 48.2], [-5.48, 9.14, 45.34], [-8.73, 8.84, 45.21], [-5.02, 6.21, 45.2], [-2.16, 6.78, 44.96], [-5.06, 6.26, 42.15], [-5.85, 9.38, 41.9], [-2.18, 6.78, 41.9], [-9.09, 9.05, 41.65], [-2.26, 6.87, 38.92], [-5.5, 6.54, 38.67], [-9.16, 9.13, 38.67], [-6.29, 9.66, 38.42], [-9.26, 9.2, 35.62], [-2.66, 7.11, 35.47], [-6.36, 9.73, 35.35], [-5.93, 6.82, 35.1], [-6.43, 9.79, 32.3], [-12.33, 6.19, 32.3], [-3.54, 10.32, 32.1], [-3.01, 7.39, 32.23]], "relaxed_positions_A": [[-9.85, 9.63, 7.58], [-7.66, 10.75, 8.27], [-10.25, 7.13, 8.25], [-12.34, 6.11, 7.3], [-6.1, 9.44, 9.75], [-13.25, 6.84, 9.6], [-8.58, 3.53, 9.78], [-10.87, 13.07, 9.84], [-12.19, 6.08, 11.83], [-9.77, 6.94, 11.89], [-7.31, 10.37, 11.89], [-9.8, 9.5, 11.94], [-11.0, 12.94, 13.97], [-10.98, 10.39, 14.02], [-6.1, 6.92, 14.02], [-6.06, 9.56, 14.07], [-9.73, 9.56, 16.09], [-7.31, 10.39, 16.14], [-9.77, 6.92, 16.14], [-12.24, 6.02, 16.19], [-6.12, 9.48, 18.21], [-6.1, 6.92, 18.26], [-10.98, 10.39, 18.26], [-10.94, 13.02, 18.31], [-12.19, 6.1, 20.34], [-9.77, 6.92, 20.39], [-7.31, 10.39, 20.39], [-9.79, 9.48, 20.43], [-11.0, 12.94, 22.46], [-10.98, 10.39, 22.51], [-6.1, 6.92, 22.51], [-6.06, 9.56, 22.56], [-9.76, 9.59, 24.54], [-7.39, 10.45, 24.51], [-9.82, 6.98, 24.53], [-12.26, 6.04, 24.65], [-6.12, 9.48, 26.46], [-13.42, 6.89, 26.74], [-11.04, 10.41, 26.68], [-10.92, 13.01, 26.87], [-12.23, 6.18, 28.89], [-10.03, 7.07, 28.24], [-7.5, 10.69, 28.25], [-9.73, 9.49, 28.78], [-0.09, 2.7, 7.58], [2.1, 3.82, 8.27], [-0.48, 0.21, 8.25], [2.34, 6.11, 7.3], [-13.44, 9.44, 9.75], [1.43, 6.84, 9.6], [-11.01, 10.45, 9.78], [-1.1, 6.15, 9.84], [2.49, 6.08, 11.83], [0.0, 0.01, 11.89], [-14.65, 10.37, 11.89], [-0.03, 2.58, 11.94], [-1.23, 6.02, 13.97], [-1.21, 3.46, 14.02], [-13.43, 6.92, 14.02], [-13.4, 9.56, 14.07], [0.04, 2.64, 16.09], [2.46, 3.46, 16.14], [0.0, 0.0, 16.14], [2.43, 6.02, 16.19], [-13.46, 9.48, 18.21], [-13.43, 6.92, 18.26], [-1.21, 3.46, 18.26], [-1.18, 6.1, 18.31], [2.49, 6.1, 20.34], [0.0, 0.0, 20.39], [2.46, 3.46, 20.39], [-0.02, 2.56, 20.43], [-1.23, 6.02, 22.46], [-1.21, 3.46, 22.51], [-13.43, 6.92, 22.51], [-13.4, 9.56, 22.56], [-0.02, 2.65, 24.63], [2.41, 3.51, 24.64], [4.9, 6.92, 24.68], [2.38, 6.08, 24.76], [-13.45, 9.43, 26.67], [1.22, 6.95, 26.93], [-1.25, 3.45, 26.86], [-1.21, 6.09, 27.03], [2.67, 6.02, 28.9], [-11.94, 13.62, 29.26], [-14.45, 10.35, 28.93], [0.18, 2.4, 28.89], [-2.51, 9.63, 7.58], [-5.24, 3.82, 8.27], [-2.91, 7.13, 8.25], [-5.0, 6.11, 7.3], [-3.68, 2.52, 9.75], [-5.91, 6.84, 9.6], [-1.24, 3.53, 9.78], [-8.44, 6.15, 9.84], [-4.85, 6.08, 11.83], [-2.43, 6.94, 11.89], [-4.88, 3.44, 11.89], [-2.46, 9.5, 11.94], [-8.57, 6.02, 13.97], [-3.64, 10.39, 14.02], [1.24, 6.92, 14.02], [-3.63, 2.64, 14.07], [-2.39, 9.56, 16.09], [-4.88, 3.46, 16.14], [-2.43, 6.92, 16.14], [-4.9, 6.02, 16.19], [-3.69, 2.56, 18.21], [1.24, 6.92, 18.26], [-3.64, 10.39, 18.26], [-8.52, 6.1, 18.31], [-4.85, 6.1, 20.34], [-2.43, 6.92, 20.39], [-4.88, 3.46, 20.39], [-2.45, 9.48, 20.43], [-8.57, 6.02, 22.46], [-3.64, 10.39, 22.51], [1.24, 6.92, 22.51], [-3.63, 2.64, 22.56], [-2.28, 9.5, 24.52], [-4.77, 3.37, 24.83], [-2.32, 6.86, 24.73], [-4.8, 5.94, 24.61], [-3.79, 2.63, 27.16], [-6.09, 6.96, 26.47], [-8.61, 3.52, 26.47], [-8.47, 6.12, 26.58], [-5.39, 6.53, 28.85], [-3.5, 7.67, 29.97], [-5.41, 4.0, 29.22], [-2.83, 9.79, 28.84], [-0.91, 3.3, 48.56], [-11.52, 8.22, 48.52], [1.86, 3.93, 48.12], [-14.78, 7.93, 48.06], [1.93, 3.88, 45.2], [-1.31, 3.58, 45.07], [-14.71, 7.88, 45.06], [-11.85, 8.45, 44.82], [-14.75, 7.93, 42.01], [1.56, 4.13, 41.76], [-11.88, 8.45, 41.76], [-1.68, 3.79, 41.51], [-11.95, 8.54, 38.78], [-15.2, 8.21, 38.53], [-1.75, 3.88, 38.53], [1.12, 4.41, 38.28], [-1.85, 3.94, 35.62], [-12.49, 8.89, 35.47], [0.96, 4.55, 35.29], [-15.7, 8.55, 34.91], [0.69, 4.73, 32.43], [0.1, 7.61, 30.84], [3.5, 5.4, 31.95], [-13.36, 9.47, 30.95], [-10.69, 5.03, 48.56], [-4.2, 3.03, 48.52], [-7.91, 5.66, 48.12], [-2.54, 9.66, 48.06], [-7.85, 5.61, 45.2], [-11.09, 5.31, 45.07], [-2.48, 9.61, 45.06], [-4.53, 3.26, 44.82], [-2.52, 9.66, 42.01], [-8.22, 5.86, 41.76], [-4.55, 3.26, 41.76], [-11.45, 5.52, 41.51], [-4.63, 3.35, 38.78], [-2.96, 9.94, 38.53], [-11.53, 5.61, 38.53], [-8.66, 6.14, 38.28], [-11.66, 5.68, 35.55], [-5.02, 3.59, 35.08], [-8.78, 6.25, 35.27], [-3.46, 10.29, 35.03], [-8.84, 6.3, 32.3], [-9.91, 9.62, 32.18], [-5.96, 6.88, 32.09], [-5.46, 3.87, 31.71], [1.55, 6.76, 48.56], [-9.07, 11.69, 48.52], [-0.59, 0.47, 48.12], [-12.32, 11.39, 48.06], [-0.52, 0.42, 45.2], [1.14, 7.04, 45.07], [-12.26, 11.34, 45.06], [-9.4, 11.91, 44.82], [-12.3, 11.39, 42.01], [-0.89, 0.67, 41.76], [-9.42, 11.92, 41.76], [0.78, 7.25, 41.51], [-9.5, 12.01, 38.78], [-12.74, 11.67, 38.53], [0.7, 7.34, 38.53], [-1.33, 0.94, 38.28], [0.6, 7.4, 35.62], [-10.04, 12.34, 35.34], [-1.5, 1.08, 35.3], [-13.25, 12.01, 34.89], [-1.83, 1.32, 32.41], [-2.22, 4.35, 30.92], [1.0, 1.85, 32.02], [-10.8, 12.89, 31.3], [-8.23, 8.49, 48.56], [-1.74, 6.49, 48.52], [-5.46, 9.13, 48.12], [-5.0, 6.2, 48.06], [-5.39, 9.07, 45.2], [-8.64, 8.78, 45.07], [-4.93, 6.15, 45.06], [-2.07, 6.72, 44.82], [-4.97, 6.19, 42.01], [-5.76, 9.32, 41.76], [-2.1, 6.72, 41.76], [-9.0, 8.98, 41.51], [-2.17, 6.81, 38.78], [-5.42, 6.48, 38.53], [-9.08, 9.07, 38.53], [-6.2, 9.6, 38.28], [-9.2, 9.16, 35.54], [-2.63, 7.09, 35.4], [-6.33, 9.7, 35.29], [-5.92, 6.81, 35.04], [-6.42, 9.77, 32.25], [-12.33, 6.17, 32.25], [-3.55, 10.32, 32.12], [-3.05, 7.41, 32.21]], "largest_force_eV_per_A": 0.024}, "notes_on_the_results": {"warnings": ["In the slab of RbNdSe₂, the elements' potentials have shifted from the bulk's by amounts that differ by 0.34 eV, and their mean places its edges.", "The joined cell has rearranged, moving an atom of Cu in CuGaTe₂ by 1.7 Å and an atom of Rb in RbNdSe₂ by 1.2 Å, and another search could end elsewhere."]}, "run_times": ["structure search with the learned potential PET-MAD and D3 (228 atoms): 307 s on 16 vCPUs (AMD EPYC).", "r²SCAN+rVV10 potentials and edges of a bulk crystal in our DFT code, 2 runs (4 to 8 atoms): 5 to 8 s each on 16 vCPUs (AMD EPYC).", "HSE06 band edges of a bulk crystal in our DFT code (8 atoms): 24 s on 16 vCPUs (Intel Xeon).", "HSE06 band edges of a bulk crystal in our DFT code (4 atoms): 32 s on 16 vCPUs (AMD EPYC).", "r²SCAN+rVV10 relaxation of a slab in our DFT code, 3 runs (96 to 228 atoms): 431 to 3,861 s each on 16 vCPUs (Intel Xeon).", "r²SCAN+rVV10 single point of a slab in our DFT code (228 atoms): 791 s on 60 vCPUs (Intel Xeon).", "r²SCAN+rVV10 single point of a slab in our DFT code, 2 runs (96 to 132 atoms): 146 to 379 s each on 16 vCPUs (Intel Xeon)."]}